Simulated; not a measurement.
{"title": "Electromigration barriers: the Si interstitial in Ru2Si", "crystal": {"formula": "Ru2Si", "structure": "space group Pnma", "space group": "Pnma (62)", "r²SCAN conventional cell's edges in Å, and its angles": [5.265, 4.005, 7.392, 90.0, 90.0, 90.0]}, "method": "Plane-wave PAW DFT in our DFT code, in a periodic cell of 96 sites, at the perfect crystal's lattice at 0 K, with no spin–orbit coupling or zero-point energy. The learned potential PET-MAD proposed the starting structures, and gives none of the values. Structures and vibrations are r²SCAN's, without spin, with 0.25 eV of Gaussian smearing and k-points about 0.24 Å⁻¹ apart. Energies are single points on an interpolated mesh that is three times as fine, extrapolated from 0.15 eV of smearing to none, each with a search for lower electronic and magnetic states at 0.39 Å⁻¹. PBEsol and RPBE take those structures, scaled to their own volumes of the crystal. The smooth cutoff's middle is 450 eV in r²SCAN and 360 eV in the others. Each energy is corrected to zero pressure, by r²SCAN's stress and bulk modulus. The vibrations of the saddle of hop 1 were run separately.", "lab_check": "This method missed its lab check. The main method differed from the measured values of 12 energies of vacancies' formation and migration by 12% on average; 5 elements' activation energies of self-diffusion by 3% on average; 5 elements' diffusion coefficients at high temperatures by a factor of 6.9 on average (all too low); 7 tracers' activation energies in compounds by 27% on average (5 too high); and 4 tracers' diffusion coefficients in compounds by a factor of 110 on average (all too low). Those are in Al, Co, Cu, Mo, MoSi2, Ni2Si, Ni3Al, NiAl, TiAl and W, and we found no firm value for Ru, Rh or Ir. Only the compounds' tracers were outside our limits. Compounds were taken as exactly stoichiometric, though a slight excess of one element can move their energies by more than these misses.", "our_tests": "In r²SCAN, in five or six crystals of high symmetry, cells of over twice the size moved 24 single defects' formation energies by 2% on average (0.13 eV at most), and 10 vacancies' barriers by 2% (0.08 eV). One of those cells' 9 searches for an interstitial missed its lowest form, by 0.2 eV. Denser k-points moved such energies by under 1% on average, and prefactors by up to threefold. A second search, on another potential, repeated 20 of 20 defects' barriers, and VASP's single points differed on 13 by under 1% on average (0.04 eV at most). A search can still miss a lower form or route. ", "about": "As this defect travels it carries 1 Si atom with it. A migration barrier is the highest saddle of the lowest route found on which the defect advances without end, over the lowest form that has the same atoms, which needn't lie on that route. How much it carries depends on its number too, so the activation energy adds its formation energy, with atoms taken from or given to the bulk. That is an effective energy at 300 °C, with the chemical potentials that the bulk's single defects set at the exact composition. Rates are from classical harmonic transition-state theory, with the forms in equilibrium with each other, and are poor for barriers under about 0.15 eV. All methods use r²SCAN's vibrations of all the free atoms, in which any mode under 1.0 THz counts as that, but for a saddle's unstable one. Diffusion is that of a walk on the listed hops. A hop with no prefactor of its own takes that of r²SCAN's limiting one, and a form with no vibrations of its own takes the entropy of r²SCAN's lowest. The walk's count of parallel paths can be threefold off. The temperatures stand for a working chip, an accelerated test and the hottest step in making its wiring, at zero pressure. The current's force isn't calculated here. Lengths are in Å, volumes in Å³, charges in e and moments in μB. Bader charges are rough, and are left out where the program found their basins unstable.", "search": {"about": "The potential tried the extra atom's hops, alone and in exchange with a neighbour. The defect could have at most two further misplaced atoms or empty sites, within about 5 Å. It sought no saddle over 7 eV. r²SCAN screened the likely hops by single points, and refined the lowest routes by climbing-image elastic bands.", "on the potential": {"forms": 9, "elastic bands": 765}, "in r²SCAN": {"single points": 26, "relaxations": 6, "elastic bands": 9}}, "effective formation energy of its lowest form, eV": {"r²SCAN": 2.96, "PBEsol": 3.13, "RPBE": 2.81, "spread": "0.32 eV, or 11% of their mean size"}, "supercell": [[0.0, -8.0107, 7.3918], [0.0, 8.0107, 7.3918], [-10.5297, 0.0, 7.3918]], "perfect crystal, in r²SCAN": {"Si": {"mean Bader charge": 0.75, "mean Bader volume": 9.7}, "Ru": {"mean Bader charge": -0.37, "mean Bader volume": 14.6}}, "forms, with energies over each method's lowest": [{"form": 1, "energy, eV": {"r²SCAN": 0.0, "PBEsol": 0.0, "RPBE": 0.0}, "in r²SCAN": {"parts": [{"part": "Si interstitial", "neighbours": {"Ru": "1 at 2.15, 1 at 2.20, 2 at 2.34, 1 at 2.52, 1 at 2.62", "Si": "1 at 2.54, 2 at 2.69"}, "Bader charge": 1.51, "Bader volume": 7.2}], "dumbbell": "Si and Ru share Ru's site, 2.15 Å apart along about ⟨001⟩.", "other atoms far off any site, with that distance": [["Ru", 1.24], ["Si", 0.67]], "structure": {"elements, in order": "Si33Ru64", "positions": [[-1.0144, -3.004, 10.336], [-4.2754, -0.9405, 11.7708], [-3.6133, -3.004, 7.9582], [-1.4319, -0.9378, 14.027], [-1.1089, 0.9948, 10.3177], [-4.1966, 3.0016, 11.8262], [-3.6889, 1.0182, 8.09], [-1.5624, -5.0127, 6.6473], [-1.1094, 1.0087, 2.9265], [-4.2756, -5.0675, 11.7709], [-3.6887, 0.9844, 15.4818], [-1.4314, 2.9398, 6.6357], [-1.0168, 5.0067, 10.4874], [-4.1967, -0.9989, 4.4344], [-4.2125, 5.0067, 8.5247], [-1.5621, -0.9954, 6.6471], [-6.3862, 5.0067, 10.4159], [-9.4974, -1.0359, 19.2065], [-8.9701, -3.0039, 15.4841], [-6.8345, -0.998, 6.6869], [-6.3294, 0.9956, 10.3899], [-9.4973, 3.0388, 11.8147], [-8.9753, 0.9984, 8.1499], [-6.8344, 3.0008, 14.0787], [-6.3295, 1.0071, 17.7816], [-9.4556, -4.9923, 11.8227], [-8.9751, 1.0043, 15.5416], [-6.8956, -5.0204, 14.0629], [-6.302, -3.004, 10.3944], [-9.4555, -1.0156, 11.8227], [-8.6023, 5.0067, 15.4432], [-6.8955, -0.9877, 14.0629], [-2.6302, -3.0027, 12.2944], [-5.195, -0.9515, 9.4991], [-0.1491, 5.007, 5.3529], [-2.5661, -0.9637, 8.9103], [-2.547, -3.0046, 14.4476], [-1.7896, -0.9641, 11.5256], [-0.8824, -3.004, 7.8852], [-4.4525, -1.0099, 14.3133], [-5.21, 3.0206, 9.5502], [-0.0805, 0.9641, 12.6388], [-2.5393, 3.0156, 8.9407], [-2.7253, 0.9735, 13.207], [-3.5353, 1.0341, 10.5771], [-1.7378, 2.9791, 11.5668], [-0.8676, 0.987, 7.8608], [-4.3956, 2.9927, 14.278], [-5.1951, -5.0566, 9.4991], [-0.0805, 1.0388, 5.2469], [-2.5662, -5.0444, 8.9105], [-2.7254, 1.0288, 5.8152], [-3.5354, -7.0422, 10.577], [-1.7903, 2.9678, 4.1348], [-0.8679, -6.9953, 7.8608], [-4.4527, 3.0123, 6.9215], [-5.2099, -1.0179, 16.942], [-0.0445, -3.004, 5.2912], [-2.5393, 6.9973, 8.9404], [-2.67, -3.004, 5.8091], [-3.4479, 5.0067, 10.6827], [-1.7379, -0.9764, 4.1748], [-0.4489, 5.0069, 8.2135], [-4.3958, -0.99, 6.8862], [-10.4547, -0.9935, 16.9066], [-5.3345, 5.0067, 12.659], [-7.845, -0.9623, 16.3782], [-7.9457, 5.0068, 13.1697], [-8.8226, -3.004, 17.9857], [-7.0392, 7.0169, 11.5939], [-6.3922, -3.0041, 15.2946], [-9.5643, 6.995, 14.3127], [-10.455, -5.0146, 16.9069], [-5.3605, 1.0041, 12.6734], [-7.8451, 2.9651, 8.9864], [-7.9837, 0.9968, 13.2341], [-8.7518, 1.0133, 10.6549], [-7.0392, 2.9966, 11.594], [-6.1352, 1.0276, 7.8832], [-9.5642, 3.0186, 14.3125], [-10.4092, 2.902, 16.9345], [-5.3606, 0.9985, 5.2816], [-7.7818, 2.9424, 16.3868], [-7.9838, -7.0049, 13.2342], [-8.7519, 0.9895, 18.0467], [-6.9976, -4.9844, 11.5861], [-6.135, 0.975, 15.2749], [-9.6449, -5.014, 14.2983], [-10.4095, -0.8989, 9.5429], [-5.2194, -3.004, 12.7001], [-7.7818, -0.9397, 8.995], [-7.9679, -3.0041, 13.147], [-8.8098, -3.004, 10.5137], [-6.9975, -1.0237, 11.5862], [-6.1056, -3.004, 7.8954], [-9.6447, -0.994, 14.298], [-3.6713, -3.0041, 10.3583]]}}}, {"form": 2, "energy, eV": {"r²SCAN": 0.59, "PBEsol": 0.6, "RPBE": 0.58}, "in r²SCAN": {"parts": [{"part": "Si interstitial", "neighbours": {"Si": "1 at 2.12, 1 at 2.46", "Ru": "1 at 2.16, 1 at 2.25, 2 at 2.29, 2 at 2.63"}}], "dumbbell": "Si and Si share Si's site, 2.12 Å apart along about ⟨201⟩.", "other atoms far off any site, with that distance": [["Si", 0.95]]}}, {"form": 3, "energy, eV": {"r²SCAN": 0.67, "PBEsol": 0.64, "RPBE": 0.6}, "in r²SCAN": {"parts": [{"part": "Si interstitial", "neighbours": {"Ru": "1 at 2.16, 1 at 2.24, 1 at 2.28, 1 at 2.54, 1 at 2.71, 1 at 2.73", "Si": "1 at 2.30, 1 at 2.34"}}], "dumbbell": "Si and Ru share Ru's site, 2.16 Å apart.", "other atoms far off any site, with that distance": [["Ru", 0.94]]}}, {"form": 4, "energy, eV": {"r²SCAN": 0.91, "PBEsol": 0.87, "RPBE": 0.81}, "in r²SCAN": {"parts": [{"part": "Si interstitial", "neighbours": {"Si": "1 at 2.17", "Ru": "2 at 2.19, 1 at 2.40, 1 at 2.43, 1 at 2.47, 1 at 2.63"}}], "dumbbell": "Si and Si share Si's site, 2.17 Å apart.", "other atoms far off any site, with that distance": [["Si", 1.06], ["Ru", 0.63]]}}], "hops, with energies likewise": [{"hop": 1, "from form": 3, "to form": 2, "moves": ["Si goes 0.95 Å", "Ru goes 0.86 Å, from off the sites to Ru's site"], "saddle, eV": {"r²SCAN": 0.7, "PBEsol": 0.71, "RPBE": 0.66}, "r²SCAN Vineyard prefactor from form 1, THz": 1.1}, {"hop": 2, "from form": 1, "to form": 3, "moves": ["Si goes 1.42 Å", "Ru goes 1.38 Å"], "saddle, eV": {"r²SCAN": 0.81, "PBEsol": 0.84, "RPBE": 0.76}, "r²SCAN Vineyard prefactor from form 1, THz": 1.8, "note": "To within 0.15 Å, its saddle is also that of hop 3, and they share its rate in the diffusion."}, {"hop": 3, "from form": 2, "to form": 1, "moves": ["Si goes 2.11 Å", "Ru goes 1.14 Å, from Ru's site to off the sites"], "saddle, eV": {"r²SCAN": 0.81, "PBEsol": 0.85, "RPBE": 0.76}, "r²SCAN Vineyard prefactor from form 1, THz": 1.8, "note": "To within 0.15 Å, its saddle is also that of hop 2, and they share its rate in the diffusion."}, {"hop": 4, "from form": 4, "to form": 1, "moves": ["Si goes 1.63 Å along about ⟨-112⟩", "Ru goes 1.34 Å, from Ru's site to off the sites", "Si goes 1.02 Å, from off the sites to Si's site"], "saddle, eV": {"r²SCAN": 0.91, "PBEsol": 0.85, "RPBE": 0.8}, "r²SCAN Vineyard prefactor from form 1, THz": 4.2}, {"hop": 5, "from form": 3, "to form": 4, "moves": ["Si goes 1.03 Å", "Si goes 0.72 Å along about ⟨-211⟩, from Si's site to off the sites"], "saddle, eV": {"r²SCAN": 0.93, "PBEsol": 0.9, "RPBE": 0.84}, "r²SCAN Vineyard prefactor from form 1, THz": 8.4}, {"hop": 6, "from form": 2, "to form": 3, "moves": ["Si goes 1.76 Å along about ⟨-122⟩", "Si goes 1.06 Å along about ⟨212⟩, from off the sites to Si's site"], "saddle, eV": {"r²SCAN": 1.03, "PBEsol": 0.98, "RPBE": 0.94}, "r²SCAN Vineyard prefactor from form 1, THz": 9.1, "note": "To within 0.15 Å, its saddle is also that of hop 7, and they share its rate in the diffusion."}, {"hop": 7, "from form": 2, "to form": 4, "moves": ["Si goes 1.25 Å along about ⟨01-2⟩", "Si goes 0.76 Å"], "saddle, eV": {"r²SCAN": 1.03, "PBEsol": 0.98, "RPBE": 0.94}, "r²SCAN Vineyard prefactor from form 1, THz": 9.1, "note": "To within 0.15 Å, its saddle is also that of hop 6, and they share its rate in the diffusion."}], "directions": {"along a": {"the hops in one period of r²SCAN's route, each in some orientation and sense": [7, 5, 1, 7, 5, 1], "limiting hop": {"r²SCAN": 7, "PBEsol": 6, "RPBE": 7}, "migration barrier, eV": {"r²SCAN": 1.03, "PBEsol": 0.98, "RPBE": 0.94, "spread": "0.09 eV, or 10% of their mean size"}, "form 1 isn't on this route, whose barrier from its own lowest form is, in eV": {"r²SCAN": 0.44, "PBEsol": 0.38, "RPBE": 0.35}, "activation energy, with its formation, eV": {"r²SCAN": 3.99, "PBEsol": 4.11, "RPBE": 3.74, "spread": "0.37 eV, or 9% of their mean size"}, "r²SCAN migration volume": -0.1, "r²SCAN barrier in the fixed cell, with the structures' own k-points and smearing, eV": {"our DFT code": 1.03, "VASP's single points on our DFT code's structures": 1.02}, "rates": {"r²SCAN unstable mode, i THz": 1.9, "r²SCAN Vineyard prefactor from form 1, in the fixed cell, THz": 9.1, "prefactor with thermal expansion, as used, THz": 8.5, "prefactor in a method with another limiting hop or lowest form, from r²SCAN's vibrations of those, with thermal expansion, as used, THz": {"PBEsol": 8.5}, "log10 of the passages over one such saddle each way, per second, over the number of defects in the lowest form": {"100 °C": {"r²SCAN": -1.0, "PBEsol": -0.4, "RPBE": 0.3, "spread": 1.3}, "300 °C": {"r²SCAN": 3.9, "PBEsol": 4.3, "RPBE": 4.7, "spread": 0.8}, "400 °C": {"r²SCAN": 5.2, "PBEsol": 5.6, "RPBE": 5.9, "spread": 0.7}}}, "log10 of the defect's own diffusion coefficient at 300 °C, in cm²/s": {"r²SCAN": -11.0, "PBEsol": -10.6, "RPBE": -10.2}, "limiting saddle, in r²SCAN": {"moving atoms": [{"element": "Si", "off the straight line": 0.13, "neighbours": {"Si": "1 at 2.13", "Ru": "1 at 2.16, 2 at 2.32, 1 at 2.48, 1 at 2.52, 2 at 2.69"}}, {"element": "Si", "off the straight line": 0.25, "neighbours": {"Si": "1 at 2.13, 1 at 2.52, 1 at 2.67", "Ru": "1 at 2.16, 1 at 2.19, 1 at 2.42, 1 at 2.48, 1 at 2.50, 1 at 2.60"}}], "structure": {"elements, in order": "Si33Ru64", "positions": [[-1.0986, -2.9861, 10.3752], [-4.0952, -1.0462, 11.8734], [-3.703, -3.0284, 8.1182], [-1.5567, -0.9831, 14.1214], [-0.7383, 0.99, 10.4234], [-4.0826, 3.0209, 11.8848], [-3.6022, 0.9749, 8.1127], [-1.5912, -5.0408, 6.7259], [-1.2296, 1.0041, 2.9886], [-4.27, -4.9898, 11.808], [-3.7914, 0.9921, 15.5501], [-1.6021, 2.9825, 6.6606], [-1.0597, 4.9651, 10.39], [-4.2464, -1.0068, 4.4538], [-3.6138, 5.0575, 8.0725], [-1.5945, -0.9828, 6.6739], [-6.4475, 5.1052, 10.4149], [-9.4886, -1.0204, 19.2068], [-8.9721, -2.992, 15.5061], [-6.809, -0.9663, 6.6696], [-5.1687, 1.4628, 10.2224], [-9.4228, 3.0041, 11.8805], [-8.9095, 0.9801, 8.0027], [-6.8357, 3.0049, 13.9885], [-6.286, 0.9909, 17.7479], [-9.4584, -5.0096, 11.8352], [-8.9253, 0.9936, 15.4712], [-6.7881, -5.0267, 14.034], [-6.3371, -3.0172, 10.3333], [-9.5573, -0.9998, 11.8278], [-9.0049, 4.9436, 15.4771], [-6.9054, -0.9378, 14.0081], [3.361, 0.7373, 2.7868], [-5.1738, -0.962, 9.6089], [-0.088, 4.9477, 5.2769], [-2.5358, -1.0478, 8.9872], [-2.7138, -2.9771, 13.1991], [-3.5271, -3.019, 10.5879], [-1.6454, -1.0272, 11.6177], [-0.897, -2.9906, 7.8554], [-4.4339, -0.9981, 14.3137], [-5.1205, 3.4855, 9.3742], [-0.0299, 0.9977, 12.7249], [-2.5358, 3.0206, 8.9768], [-2.6739, 0.9815, 13.3042], [-3.1309, 0.9277, 10.7029], [-1.6859, 2.9807, 11.6117], [-0.9143, 0.9958, 7.9325], [-4.4, 2.9827, 14.2997], [-5.2031, -5.0047, 9.5037], [-0.1526, 1.0013, 5.3255], [-2.5737, -5.0369, 8.9712], [-2.7345, 0.993, 5.8205], [-3.5999, -7.0143, 10.6303], [-1.8181, 3.0097, 4.1839], [-0.782, -7.0167, 7.9852], [-4.3378, 3.0118, 6.8853], [-5.2021, -1.0249, 16.9125], [-0.0892, -2.9908, 5.2703], [-2.5747, 7.0381, 8.9775], [-2.7115, -3.022, 5.8346], [-3.4673, 5.0389, 10.6424], [-1.776, -1.0111, 4.1919], [-0.9208, 4.984, 7.867], [-4.3764, -1.0186, 6.934], [-10.4245, -1.047, 16.8964], [-5.3528, 4.9708, 12.6453], [-7.8184, -1.0186, 16.3473], [-7.9749, 4.9616, 13.1995], [-8.809, -3.02, 18.001], [-7.0429, 7.0479, 11.6061], [-6.2117, -2.9413, 15.1475], [-9.6657, 6.9583, 14.2718], [-10.4964, -4.8754, 16.9161], [-5.2791, 0.9673, 12.5927], [-7.849, 3.012, 8.9135], [-8.0135, 1.039, 13.1156], [-9.2918, 1.0388, 10.4556], [-6.9573, 2.9219, 11.4202], [-6.1015, 1.0411, 7.9586], [-9.6861, 2.9665, 14.3102], [-10.4277, 3.0279, 16.9098], [-5.3569, 1.0057, 5.3054], [-7.8191, 3.0079, 16.338], [-7.9598, -6.9851, 13.2146], [-8.763, 0.9962, 17.9995], [-7.0187, -5.0189, 11.5526], [-6.2171, 1.0102, 15.2248], [-9.7049, -4.9928, 14.3035], [-10.506, -1.1215, 9.5163], [-5.3778, -2.9848, 12.6372], [-7.8566, -1.0767, 8.9061], [-8.0161, -3.0522, 13.2068], [-8.7966, -3.0153, 10.5967], [-7.1038, -1.0983, 11.6085], [-6.1404, -2.9879, 7.8712], [-9.6558, -0.992, 14.2969]]}}}, "along b": {"the hops in one period of r²SCAN's route, each in some orientation and sense": [3, 3], "limiting hop": {"r²SCAN": 3, "PBEsol": 2, "RPBE": 2}, "migration barrier, eV": {"r²SCAN": 0.81, "PBEsol": 0.84, "RPBE": 0.76, "spread": "0.09 eV, or 11% of their mean size"}, "activation energy, with its formation, eV": {"r²SCAN": 3.78, "PBEsol": 3.98, "RPBE": 3.56, "spread": "0.41 eV, or 11% of their mean size"}, "r²SCAN migration volume": 0.7, "r²SCAN barrier in the fixed cell, with the structures' own k-points and smearing, eV": {"our DFT code": 0.83, "VASP's single points on our DFT code's structures": 0.83}, "rates": {"r²SCAN unstable mode, i THz": 1.6, "r²SCAN Vineyard prefactor from form 1, in the fixed cell, THz": 1.8, "prefactor with thermal expansion, as used, THz": 2.6, "prefactor in a method with another limiting hop or lowest form, from r²SCAN's vibrations of those, with thermal expansion, as used, THz": {"PBEsol": 2.7, "RPBE": 2.7}, "log10 of the passages over one such saddle each way, per second, over the number of defects in the lowest form": {"100 °C": {"r²SCAN": 1.5, "PBEsol": 1.0, "RPBE": 2.2, "spread": 1.2}, "300 °C": {"r²SCAN": 5.3, "PBEsol": 5.0, "RPBE": 5.8, "spread": 0.8}, "400 °C": {"r²SCAN": 6.3, "PBEsol": 6.1, "RPBE": 6.8, "spread": 0.7}}}, "log10 of the defect's own diffusion coefficient at 300 °C, in cm²/s": {"r²SCAN": -9.8, "PBEsol": -10.1, "RPBE": -9.3}, "limiting saddle, in r²SCAN": {"moving atoms": [{"element": "Si", "off the straight line": 0.16, "neighbours": {"Ru": "1 at 2.17, 1 at 2.19, 1 at 2.32, 1 at 2.42, 2 at 2.63", "Si": "1 at 2.20, 1 at 2.40"}}, {"element": "Ru", "off the straight line": 0.36, "neighbours": {"Si": "1 at 2.17, 1 at 2.29, 1 at 2.35, 1 at 2.76", "Ru": "1 at 2.55, 1 at 2.57"}}], "structure": {"elements, in order": "Si33Ru64", "positions": [[-1.0386, -3.023, 10.3817], [-4.15, -1.0106, 11.8263], [-3.7083, -2.9941, 8.127], [-1.5742, -1.0079, 14.0639], [-0.9295, 1.0157, 10.4262], [-4.1939, 3.0036, 11.8142], [-3.6184, 0.9948, 8.1219], [-1.7349, -5.0133, 6.706], [-1.0558, 1.0013, 2.9936], [-4.1885, -5.0007, 11.78], [-3.7099, 1.0058, 15.5292], [-1.5837, 2.9897, 6.6782], [-1.073, 4.9866, 10.3761], [-4.2079, -1.0214, 4.4094], [-3.5586, 5.0041, 8.111], [-1.6332, -0.9986, 6.6703], [-6.3476, 4.988, 10.3535], [-9.4407, -1.0513, 19.1957], [-9.2358, -2.8319, 15.5158], [-6.8535, -0.9905, 6.6659], [-5.6981, 0.8266, 10.6207], [-9.4555, 3.0009, 11.8319], [-9.1458, 1.0062, 7.9931], [-6.8414, 2.9841, 14.0139], [-6.3239, 1.0097, 17.7626], [-9.482, -5.0118, 11.7916], [-8.9688, 1.0079, 15.5278], [-6.5376, -4.9947, 13.7936], [-6.3608, -2.9896, 10.3503], [-9.4632, -1.1192, 11.9323], [-8.9199, 5.0335, 15.5185], [-6.8007, -0.9712, 14.0433], [3.0851, 1.6404, 2.1686], [-5.1422, -1.0936, 9.4754], [-0.0642, 4.9789, 5.2528], [-2.5493, -1.0029, 8.9681], [-2.6787, -2.9909, 13.1938], [-3.475, -3.0028, 10.6024], [-1.7242, -0.9974, 11.573], [-1.0193, -3.0148, 7.8869], [-4.3227, -1.0033, 14.3132], [-5.1954, 3.0117, 9.4894], [-0.0494, 0.9655, 12.683], [-2.5311, 3.0103, 9.0059], [-2.6931, 0.9926, 13.2304], [-3.4134, 1.005, 10.6222], [-1.7273, 2.9931, 11.612], [-0.9178, 1.0031, 7.938], [-4.3731, 3.02, 14.3323], [-5.1911, -4.9822, 9.5261], [-0.1623, 1.0741, 5.3728], [-2.5595, -5.0137, 9.0054], [-2.7235, 0.9781, 5.8244], [-3.4996, -7.0197, 10.6015], [-1.746, 2.9979, 4.1819], [-0.9539, -7.0172, 7.9108], [-4.2351, 3.0115, 6.8904], [-5.192, -1.0102, 16.9183], [-0.1247, -3.0117, 5.2821], [-2.549, 7.0059, 8.9776], [-2.748, -2.9916, 5.7957], [-3.5171, 5.0003, 10.5974], [-1.753, -0.9946, 4.177], [-0.8768, 4.9906, 7.8638], [-4.3949, -1.0055, 6.8834], [-10.4518, -1.0278, 16.9213], [-5.37, 4.9693, 12.6315], [-7.8145, -1.0076, 16.3316], [-7.9838, 4.9962, 13.1911], [-8.7591, -3.036, 17.9547], [-7.0125, 7.0215, 11.5808], [-5.9618, -2.9346, 15.2386], [-9.671, 6.9742, 14.2851], [-10.4203, -5.0113, 16.8824], [-5.2724, 0.9932, 12.8196], [-7.8132, 3.3925, 8.3414], [-8.0138, 0.9774, 13.25], [-9.0862, 0.8347, 10.7602], [-7.0107, 2.9037, 11.5725], [-6.0363, 1.0199, 7.826], [-9.6629, 3.018, 14.3162], [-10.4389, 3.0191, 16.9115], [-5.3388, 1.0192, 5.2329], [-7.8197, 3.0058, 16.3212], [-7.9697, -6.9748, 13.2309], [-8.7806, 0.9769, 18.0016], [-7.0613, -4.9929, 11.5165], [-6.1557, 1.0144, 15.3111], [-9.8528, -4.9813, 14.207], [-10.4745, -1.0603, 9.518], [-5.329, -2.9995, 12.6346], [-7.8331, -0.8832, 8.9443], [-7.9719, -2.9994, 13.289], [-8.7864, -2.9932, 10.6103], [-7.0109, -0.9793, 11.5623], [-6.1778, -3.0047, 7.8489], [-9.7426, -0.9352, 14.2954]]}}}, "along c": {"the hops in one period of r²SCAN's route, each in some orientation and sense": [5, 4, 2, 5, 4, 2], "limiting hop": {"r²SCAN": 5, "PBEsol": 5, "RPBE": 5}, "migration barrier, eV": {"r²SCAN": 0.93, "PBEsol": 0.9, "RPBE": 0.84, "spread": "0.10 eV, or 11% of their mean size"}, "activation energy, with its formation, eV": {"r²SCAN": 3.9, "PBEsol": 4.03, "RPBE": 3.64, "spread": "0.39 eV, or 10% of their mean size"}, "r²SCAN migration volume": 0.7, "r²SCAN barrier in the fixed cell, with the structures' own k-points and smearing, eV": {"our DFT code": 0.96, "VASP's single points on our DFT code's structures": 0.95}, "rates": {"r²SCAN unstable mode, i THz": 1.4, "r²SCAN Vineyard prefactor from form 1, in the fixed cell, THz": 8.4, "prefactor with thermal expansion, as used, THz": 12.0, "log10 of the passages over one such saddle each way, per second, over the number of defects in the lowest form": {"100 °C": {"r²SCAN": 0.4, "PBEsol": 0.9, "RPBE": 1.8, "spread": 1.4}, "300 °C": {"r²SCAN": 4.9, "PBEsol": 5.1, "RPBE": 5.7, "spread": 0.8}, "400 °C": {"r²SCAN": 6.1, "PBEsol": 6.3, "RPBE": 6.8, "spread": 0.7}}}, "log10 of the defect's own diffusion coefficient at 300 °C, in cm²/s": {"r²SCAN": -10.1, "PBEsol": -9.9, "RPBE": -9.3}, "limiting saddle, in r²SCAN": {"moving atoms": [{"element": "Si", "off the straight line": 0.08, "neighbours": {"Ru": "1 at 2.17, 1 at 2.21, 1 at 2.36, 1 at 2.48, 1 at 2.68, 1 at 2.70", "Si": "1 at 2.18, 1 at 2.56, 1 at 2.68"}}, {"element": "Si", "off the straight line": 0.07, "neighbours": {"Si": "1 at 2.18", "Ru": "2 at 2.21, 1 at 2.41, 1 at 2.48, 1 at 2.58, 1 at 2.61, 1 at 2.67"}}], "structure": {"elements, in order": "Si33Ru64", "positions": [[-1.0347, -2.9503, 10.276], [-4.1945, -0.9878, 11.8384], [-3.6876, -2.9837, 8.1099], [-1.4599, -0.9593, 14.0139], [-1.0265, 1.0171, 10.3379], [-4.2392, 3.0052, 11.8166], [-3.6641, 1.0016, 8.0741], [-1.6306, -5.0052, 6.7001], [-1.8058, 1.3552, 3.296], [-4.2574, -5.041, 11.812], [-3.5698, 1.0095, 15.4005], [-1.6911, 2.9493, 6.6936], [-1.2939, 4.8336, 10.3975], [-4.1847, -1.0258, 4.4881], [-3.748, 4.9847, 8.133], [-1.5824, -0.9968, 6.5756], [-6.365, 4.974, 10.3727], [-9.4802, -0.985, 19.2358], [-8.9662, -2.9794, 15.5006], [-6.8539, -0.9977, 6.6594], [-6.0769, 1.0034, 10.4054], [-9.3835, 3.0609, 11.864], [-8.8351, 1.0592, 8.0738], [-6.7746, 2.9841, 14.0985], [-6.4562, 0.9915, 17.7611], [-9.5016, -5.0205, 11.8468], [-9.0531, 1.0094, 15.5289], [-6.8556, -5.0363, 14.0576], [-6.2431, -2.9722, 10.403], [-9.3464, -0.9987, 11.869], [-8.8435, 4.9238, 15.4564], [-6.8808, -0.9667, 14.1129], [0.0434, 0.4649, 2.5486], [-5.1569, -1.0126, 9.5157], [-0.0862, 5.0892, 5.2767], [-2.5463, -1.0107, 8.9405], [-2.7459, -2.8657, 13.267], [-3.5298, -2.9889, 10.6222], [-1.7546, -0.9795, 11.5262], [-0.8776, -3.0172, 7.8469], [-4.4751, -1.0021, 14.3044], [-5.1839, 3.0246, 9.4959], [-0.0963, 0.9748, 12.6957], [-2.5639, 3.0153, 8.9766], [-2.7166, 0.943, 13.1818], [-3.5171, 1.007, 10.5858], [-1.7802, 2.9278, 11.6307], [-0.9473, 0.9878, 7.8182], [-4.342, 3.0337, 14.2991], [-5.2046, -4.9241, 9.5286], [-0.0534, 1.0396, 5.1597], [-2.57, -4.9939, 9.0194], [-2.7486, 0.9893, 5.6967], [-3.954, -7.1199, 10.4089], [-1.7655, 3.3074, 4.3249], [-0.8991, -6.9677, 7.8584], [-4.3777, 2.9933, 6.8938], [-5.2178, -1.1575, 16.8833], [-0.0846, -2.9606, 5.1961], [-2.5604, 6.948, 8.8763], [-2.7123, -2.9592, 5.7966], [-3.601, 4.9984, 10.6135], [-1.7332, -0.9471, 4.0064], [-0.9032, 4.9413, 7.7567], [-4.3999, -0.9833, 6.9182], [-10.4472, -0.9795, 16.8889], [-5.3608, 5.0296, 12.6871], [-7.833, -0.9736, 16.3521], [-7.9726, 4.9845, 13.201], [-8.8028, -2.9835, 17.9814], [-7.0498, 6.9897, 11.5576], [-6.1857, -3.0293, 15.2402], [-9.5842, 7.0104, 14.369], [-10.4602, -5.0818, 17.0156], [-5.3163, 1.0134, 12.712], [-7.8197, 3.0472, 8.9781], [-7.9466, 1.0265, 13.2942], [-8.4863, 1.0488, 10.6908], [-6.949, 3.0163, 11.5987], [-6.1742, 0.995, 7.9022], [-9.7205, 2.9931, 14.2837], [-10.4512, 3.0274, 16.907], [-5.4001, 0.9758, 5.292], [-7.8193, 2.953, 16.3503], [-7.9914, -7.0199, 13.1901], [-8.8419, 1.0059, 18.005], [-7.0096, -5.0162, 11.5858], [-6.0128, 1.0069, 15.3697], [-9.666, -4.9808, 14.3058], [-10.3472, -1.657, 9.505], [-5.3379, -3.0252, 12.6733], [-7.7833, -1.0266, 8.9925], [-7.9764, -2.9902, 13.2101], [-8.6301, -3.0787, 10.6509], [-6.9453, -0.9834, 11.6142], [-6.156, -2.9947, 7.8811], [-9.6746, -0.9825, 14.2786]]}}}}, "for reference, copper's vacancy, calculated alike": {"migration barrier, eV": {"r²SCAN": 0.81, "PBEsol": 0.82, "RPBE": 0.69}, "activation energy, with its formation, eV": {"r²SCAN": 1.96, "PBEsol": 2.07, "RPBE": 1.68}}, "doubts": ["Some of these results are doubtful; see the notes after them."], "notes_on_the_results": {"doubts": ["The potential's search left paths untried or unsettled that might be lower along a."]}, "run_times": ["r²SCAN relaxation of the crystal, and its stresses in each functional, in our DFT code (12 atoms): 157 s on 16 vCPUs (AMD EPYC).", "r²SCAN relaxation in our DFT code (96 atoms): 36 s on 16 vCPUs (AMD EPYC).", "r²SCAN single point, with a search for lower electronic states, in our DFT code (96 atoms): 436 s on 16 vCPUs (AMD EPYC).", "PBEsol single point, with a search for lower electronic states, in our DFT code (96 atoms): 213 s on 16 vCPUs (AMD EPYC).", "RPBE single point, with a search for lower electronic states, in our DFT code (96 atoms): 205 s on 16 vCPUs (AMD EPYC).", "r²SCAN vibrations in our DFT code, 9 runs (96 to 97 atoms): 33 to 1,011 s each on one H200.", "search for forms and paths on a learned potential (97 atoms): 11,005 s on 16 vCPUs (AMD EPYC).", "r²SCAN single points on proposed structures in our DFT code, 5 runs (97 atoms): 15 to 28 s each on one H200.", "r²SCAN relaxation in our DFT code, 6 runs (97 atoms): 10 to 24 s each on one H200.", "r²SCAN climbing-image elastic band in our DFT code, 9 runs (97 atoms): 30 to 50 s each on one H200.", "r²SCAN single point, with a search for lower electronic states, in our DFT code, 11 runs (97 atoms): 20 to 31 s each on one H200.", "PBEsol single point, with a search for lower electronic states, in our DFT code, 11 runs (97 atoms): 13 to 24 s each on one H200.", "RPBE single point, with a search for lower electronic states, in our DFT code, 11 runs (97 atoms): 12 to 24 s each on one H200."]}